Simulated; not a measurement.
{"reaction": "In(CH3)3 + AlI3 → In(CH3)2I + Al(CH3)I2", "what": "Exchange of ligands in the gas: CH3 on In changes places with I on the Al of AlI3.", "about": "One reaction of two uncharged molecules in the gas. The first is a precursor for atomic layer or chemical vapour deposition, a fragment of one or the product of its earlier exchanges, and the other a co-reactant, etchant, by-product or radical that it may meet. Such reactions run where doses overlap, and are only analogues of those on a surface. The reaction was listed by rule, so the same pair may react faster in another way, and its molecules may never have been made. Each is taken as a monomer, though some, such as BH3 and many of Al's, dimerise. Formulas show which atoms are joined, and no multiple bonds.", "method": {"program": "PySCF 2.15.1, in Gaussian basis sets with density fitting. Elements beyond Kr have scalar-relativistic core potentials, and lighter ones no relativity.", "search": "The learned potential OrbMol-v2 searched each molecule's shapes, conformers and spins. It sought the path from random guesses with the bonds half made, and by drawing the free molecules together, and followed each saddle down on both sides. Isomers of one complex are taken to interconvert freely.", "structures": "The lowest few forms of each molecule and the lowest path's saddles were relaxed in ωB97X-D3(BJ), in def2-TZVP with def2-SVP on C and H. So were that path's intermediates, and the reactants' complex and the deepest one where the potential binds them by over 34 kJ/mol, in one whole spin. That functional also gave the harmonic vibrations (by finite differences), the dipoles, the Mayer bond orders and the Hirshfeld charges, whose free atoms are spherical, spin-restricted Hartree–Fock ones.", "energies": "Single points on those structures in def2-TZVPD, with no counterpoise correction. ωB97M-V is the main method, and each molecule has the spin that is lowest in it. Open shells are unrestricted, and so is a singlet saddle, pair's complex or molecule with a partly filled d shell, where ωB97X-D3(BJ) finds that lower. Those states were tested for stability only in that functional, from which the others start. The d⁰ molecules of Cr, Ru and Os were tested too, unless a doubt says otherwise, but are taken as open shells only where all four functionals prefer that by 8 kJ/mol or more, since exact exchange favours it. Other singlet molecules are restricted and untested. r²SCAN has no exact exchange, and usually puts barriers too low. Spin–orbit coupling is left out, but for the levels of free O, OH and halogen atoms, which are from separate first-order PBE0 runs in our DFT code.", "CCSD(T)": "On restricted Hartree–Fock orbitals with a frozen core, in def2-TZVPP, plus MP2's change on going to def2-QZVPP. It isn't extrapolated to a complete basis. Transition metals' outer s and p shells, and the d shells of Ga to Br and In to I, are correlated in these valence bases with no counterpoise correction, which overbinds their saddles and complexes (by up to 26 kJ/mol, or 39%, in a few tests in MP2).", "thermal_terms": "Ideal gases at 1 bar, of rigid rotors with unscaled harmonic vibrations, each in one conformer. The entropy of modes under about 100 cm⁻¹ is damped by Grimme's formula. All the methods share these terms.", "rates": "Transition-state theory from the free reactants over each saddle, with Eckart's tunnelling. That is in series with their meeting, as hard spheres 5 Å across, and with the products' parting, by detailed balance with such a meeting (or for a single product, with its falling apart at kT/h). They're forward rates, in the limit of high pressure, with any complex in a steady state. An error of 10 kJ/mol changes one eightfold at 300 °C. The shared entropies' error can be tenfold too, and isn't in the spread."}, "known_errors": ["Against measurements on small molecules, ωB97M-V missed three of our five marks. Its reaction enthalpies are off by 7 kJ/mol on average (8%) in 27 cases with no transition metal, which passed, and by 20 (24%) in 14 with one, which missed. Its 16 rates of abstraction are off threefold on average, which passed. Its 12 other rates are off twentyfold, and their changes between like cases by 106%, which missed. The worst are its only two of transition metals: Ti(NMe2)4 with NH3 is ten million times too slow, for no known reason, and Fe(CO)4 with H2, which changes spin, 20,000 times too fast. Its 20 activation energies are off by 7 kJ/mol (42%), which missed. In that order CCSD(T), which lacks that Ti case, is off by 6%, 16%, elevenfold, eightfold and 21%. Four more cases have no calculated rate. Nearly all the rates are of silanes and germanes, and none is of Mo, W, Ru, Rh or Ir, nor of an exchange between centres, a silylation, an addition to an oxo or a transfer of O.", "In 47 random cases with a rate, most of them small, a separate search from other random starts gave one over ten times higher in 1 (2%), by 300,000 times, and over ten times lower in 2.", "DFT refines only the potential's lowest saddle for a stage, unless that fails. "], "molecules": {"In(CH3)3": {"spin": "singlet", "reacting_bonds": ["In–C 2.15 Å, order 1.03"], "charges_e": ["In +0.60"], "dipole_D": 0.01, "symmetry_number": 6}, "AlI3": {"spin": "singlet", "reacting_bonds": ["Al–I 2.43 Å, order 1.29"], "charges_e": ["Al +0.35"], "dipole_D": 0.01, "symmetry_number": 6}, "In(CH3)2I": {"spin": "singlet", "reacting_bonds": ["In–I 2.66 Å, order 0.98"], "charges_e": ["In +0.56"], "dipole_D": 3.48, "symmetry_number": 2}, "Al(CH3)I2": {"spin": "singlet", "reacting_bonds": ["Al–C 1.93 Å, order 1.14"], "charges_e": ["Al +0.44"], "dipole_D": 1.76, "symmetry_number": 2}}, "reaction_enthalpy_at_298_K_kJ_mol": {"ωB97M-V": -54.7, "PW6B95-D3(BJ)": -54.4, "PBE0-D3(BJ)": -54.9, "r²SCAN-D4": -57.8, "CCSD(T)": -50.7, "range": "7.1 kJ/mol, 13% of their mean size", "signs": "agree"}, "of_which_zero_point_kJ_mol": 2.3, "reaction_entropy_at_298_K_J_mol_K": 13.8, "ωB97M-V_reaction_free_energy_at_1_bar_kJ_mol": {"100 °C": -60.0, "200 °C": -61.5, "300 °C": -63.1, "400 °C": -64.7}, "paths": [{"whole_spin": "singlet", "tries": 64, "path": "The lowest found. A lower one may exist.", "stages": [{"no_barrier": "On the potential the free reactants can fall together into the products' complex with no barrier. ωB97X-D3(BJ) single points at 25 places on that approach, from +2 to -167 kJ/mol over those molecules in their lowest spins, show none over 4 kJ/mol, though one between two of them wouldn't show, and that functional and basis tend to bind more than ωB97M-V does."}], "lowest_complexes_found": [{"what": "the products' complex", "enthalpy_over_the_free_reactants_at_298_K_kJ_mol": {"ωB97M-V": -165.5, "PW6B95-D3(BJ)": -170.2, "PBE0-D3(BJ)": -171.4, "r²SCAN-D4": -165.0, "range": "6.4 kJ/mol, 4% of their mean size", "signs": "agree"}, "entropy_at_298_K_J_mol_K": -181.0, "parting": ["In–C 4.31 Å, order 0.00", "Al–I 2.61 Å, order 0.73"], "forming": ["In–I 2.85 Å, order 0.52", "Al–C 1.94 Å, order 1.17"], "other_bonds_between_the_two": ["In–I 2.85 Å, order 0.52"], "charge_on_the_first_reactants_atoms_e": 0.01}, {"what": "an intermediate with both the old and the new bonds, off the path that was found", "enthalpy_over_the_free_reactants_at_298_K_kJ_mol": {"ωB97M-V": -120.0, "PW6B95-D3(BJ)": -123.8, "PBE0-D3(BJ)": -125.4, "r²SCAN-D4": -121.1, "range": "5.4 kJ/mol, 4% of their mean size", "signs": "agree"}, "entropy_at_298_K_J_mol_K": -185.5, "parting": ["In–C 2.59 Å, order 0.28", "Al–I 2.62 Å, order 0.71"], "forming": ["In–I 2.80 Å, order 0.56", "Al–C 2.00 Å, order 0.92"], "charge_on_the_first_reactants_atoms_e": 0.18}]}], "rates": {"no_saddle": "The methods enter only by the reaction's free energy, so their agreement says nothing of the rate's error.", "°C": [100, 200, 300, 400], "log10_rate_constant_cm3_per_molecule_and_s": {"hard spheres": [-9.7, -9.6, -9.6, -9.6]}, "ωB97M-V_log10_chance_per_collision": [0.0, 0.0, 0.0, 0.0], "ωB97M-V_limited_at_300_°C_by": "the reactants' meeting, so this is only a ceiling, and the need to line up can make the real rate far lower"}, "run_times": ["search over shapes, conformers and spins, with the learned potential OrbMol-v2, 4 runs (4 to 13 atoms): 13 to 22 s each on 4 vCPUs (AMD EPYC, Intel Xeon).", "ωB97X-D3(BJ) relaxations and vibrations, and single points in four functionals, in PySCF (13 atoms): 356 s on 4 vCPUs (AMD EPYC).", "ωB97X-D3(BJ) relaxations and vibrations, and single points in four functionals, in PySCF, 3 runs (4 to 10 atoms): 127 to 208 s each on 8 vCPUs (AMD EPYC).", "search for a reaction's path, with the learned potential OrbMol-v2 (17 atoms): 448 s on 16 vCPUs (AMD EPYC).", "ωB97X-D3(BJ) single points along a path, in PySCF (17 atoms): 598 s on 16 vCPUs (AMD EPYC).", "ωB97X-D3(BJ) relaxation of a complex, its vibrations, and single points in four functionals, in PySCF, 2 runs (17 atoms): 1,784 to 3,706 s each on 16 vCPUs (AMD EPYC).", "CCSD(T) in a triple-zeta basis, and MP2 in that and a quadruple-zeta one, in PySCF, 3 runs (4 to 13 atoms): 268 to 517 s each on 8 vCPUs (AMD EPYC).", "CCSD(T) in a triple-zeta basis, and MP2 in that and a quadruple-zeta one, in PySCF (10 atoms): 431 s on 16 vCPUs (Intel Xeon)."]}